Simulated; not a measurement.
{"series": "Thermal ALD from Ni(PF3)4 and Al(CH3)3", "what_changes": "the film or its face", "about": "These values are gathered from the members' own records, and the series may have further members that aren't given here. A pair of members is compared in the methods that have both. The methods disagree on it if two put it in opposite orders, each by more than any stated margin, and it's otherwise too close to tell if one is within that margin. Signs are counted likewise. A percentage is null where the mean size is within the margin. Agreement between methods doesn't show that they're right.", "quantities": [{"quantity": "the width of the film's window of self-limited growth up to 400 °C, in K (25 for each temperature in it)", "methods_and_checks": ["Our own mean-field simulations of thermal ALD on one face of the film, every 25 °C from 50 to 650 °C, with rate constants from plane-wave DFT: rev-vdW-DF2's structures and vibrations, and each functional's single points. Doses are 10 Pa of the precursor for 2 s and 100 Pa of each co-reactant for 10 s. optB88-vdW is close kin to rev-vdW-DF2, and RPBE has no dispersion, which can give a molecule a false barrier to landing. The model has only the film's own surface and buries free carbon only where a quantity says so, so it can miss the decomposition that ends a real window. It assumes that by-products never return, so that an uphill cycle can run, that a dose of Si or B limits itself, and that just one layer of a compound film can react in a cycle, and mixes freely. It also assumes that H and a co-reactant's own species don't crowd the precursor's, though in DFT's layers they do. Many windows rest on that, so a note gives rev-vdW-DF2's value with shared crowding where it differs. Each cycle has its own list of steps, whose choice can change a carbon-bearing precursor's growth hundreds of times, and decide whether there is any. A full layer can jam, since a step's products need their whole size in it, which can give a false lack of growth. Growth can be very sensitive to those sizes: making one residue 7% smaller cut one cycle's a hundredfold, and giving fragments that differ only in H their own sizes, in place of one, moved some onsets by over 200 K, in several functionals alike. Growth counts as the film's where it's near its composition, the precursor doesn't go on depositing with its residues, and no one foreign solid stays favoured, with over one atom a nm² of its foreign elements on the face, through all the doses (in unlimited growth, the precursor's) of the last cycle, or of most of the last ones where they swing. One usually is after some dose, so a real film may be impure. Growth doesn't count as self-limited where a longer dose of the precursor, or of a co-reactant with Al or Zn, was found to raise the deposit steeply, to several layers. All four functionals put every checked deposition from a halide, a carbonyl or RuO4 too far uphill, by about half of its enthalpy's mean size, so a lack of growth, or etching, may be false even where they agree. This model missed our pass mark against published processes (70% of each outcome right, and temperatures within 50 K, better than guessing their median and 75% in order). So did an earlier version, whose cases guided its changes. It ran at its own doses, on flat faces, and is fitted to no case, but wasn't built blind to any. Growth counted, self-limited or not, at any temperature that the paper tried, unless one foreign solid stayed favoured. The figures are rev-vdW-DF2's. Its new cases are too few for a pass. Of 6 processes that grew the metal, it grew it in 3, but all of those are just old cases with one more dose. In 6 that grew an oxide or a nitride, it grew no metal, but nothing else either. For 7 precursors, its temperatures of decomposition were a mean 219 K from the published ones (42% of the absolute temperature; +162 K with its sign), or 120 K (23%; +40 K) if their carbon can become graphite, against 85 K for guessing their median. Many of the published ones are only upper bounds, and one is disputed. On the old cases, which are no test of the changes, it grew the metal in 19 of the 24 that did (RPBE in 4, and rev-vdW-DF2 in 2 if every adsorbate crowds every other), and wrongly in 3 of the 11 that didn't. It was off by 78 K (16%; +58 K) in 18 lowest reported temperatures of growth, against 47 K for guessing, and by 267 K (50%; +255 K) in 8 of decomposition, or 126 K (24%; +37 K) with graphite, against 86 K. Temperatures outside 50 to 650 °C count as those ends, and without graphite 9 of the 15 precursors didn't decompose below 650 °C. Most of the processes that grew the metal burn the ligands of Ru, Rh or Ir, and none confirms the model's growth from a chloride, or of a silicide or an aluminide. The model also missed our pass mark on published processes for Co, Cu, Ni, Pt, W and four nitrides, with no silicide or aluminide among them. They were listed beforehand, but the model was then changed after runs on closely related cycles, and a few weren't calculated. In rev-vdW-DF2 it grew the metal in 13 of 15 that did (7 if every adsorbate crowds every other, and 4 in RPBE), though two of those were only a Cu precursor's own decomposition. The count stayed at 13 until more of nitrogen's steps were added, which made it 14, but that came after these results had been seen, so the gain is no test. It grew the metal in just 2 of 12 more that had been set aside as poorer tests. It grew a conducting nitride in 2 of 10 that did, and only from 450 °C. Of 28 that gave an oxide, another nitride or nothing, it wrongly grew the conductor in 11 (4 with that crowding), and nothing in 14. With O₂ or O₃ as the only co-reactant, all 12 processes of Co, Cu, Ni and W really gave oxides, but it gave the metal in 7. It was off by a mean 122 K (23% of the absolute temperature; +89 K with its sign) in 11 lowest reported temperatures of growth, most of all on the nitrides, against 79 K for guessing their median. In 11 temperatures of decomposition, many only bounds and none on Cu or Ni, it was off by 264 K (51%; +264 K), or 135 K (26%; +84 K) with graphite, against 66 K. Those figures count as 650 °C the 2 that didn't grow below that, and the 7 that didn't decompose (1 with graphite)."], "members": [{"member": "NiAl(110)", "rev-vdW-DF2": 0.0, "r²SCAN+rVV10": 0.0, "optB88-vdW": 0.0, "RPBE": 0.0}, {"member": "Ni₂Al₃(10-11)", "note": "Near or below the simulated amounts of C*, DFT's layers rebuild the face or react, so their saturation is unsure, and a real face may go on reacting.", "rev-vdW-DF2": 0.0, "r²SCAN+rVV10": 0.0, "optB88-vdW": 0.0, "RPBE": 0.0}], "agreement": {"margin": 25.0, "all methods but RPBE": {"on_each_member's_sign": {"agree": 0, "disagree": 0, "too_close_to_tell": 2}, "on_each_pair's_order": {"agree": 0, "disagree": 0, "too_close_to_tell": 1}}, "all methods": {"on_each_member's_sign": {"agree": 0, "disagree": 0, "too_close_to_tell": 2}, "on_each_pair's_order": {"agree": 0, "disagree": 0, "too_close_to_tell": 1}}, "r²SCAN+rVV10 against rev-vdW-DF2": {"on_each_member's_sign": {"agree": 0, "disagree": 0, "too_close_to_tell": 2}, "on_each_pair's_order": {"agree": 0, "disagree": 0, "too_close_to_tell": 1}, "mean_difference": 0.0, "mean_absolute_difference_as_percent_of_the_mean_size": null, "mean_absolute_difference_in_changes_between_members_as_percent_of_their_mean_size": null}, "optB88-vdW against rev-vdW-DF2": {"on_each_member's_sign": {"agree": 0, "disagree": 0, "too_close_to_tell": 2}, "on_each_pair's_order": {"agree": 0, "disagree": 0, "too_close_to_tell": 1}, "mean_difference": 0.0, "mean_absolute_difference_as_percent_of_the_mean_size": null, "mean_absolute_difference_in_changes_between_members_as_percent_of_their_mean_size": null}, "RPBE against rev-vdW-DF2": {"on_each_member's_sign": {"agree": 0, "disagree": 0, "too_close_to_tell": 2}, "on_each_pair's_order": {"agree": 0, "disagree": 0, "too_close_to_tell": 1}, "mean_difference": 0.0, "mean_absolute_difference_as_percent_of_the_mean_size": null, "mean_absolute_difference_in_changes_between_members_as_percent_of_their_mean_size": null}}}]}